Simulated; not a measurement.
{"series": "Core-level shifts of W in 4H-SiC", "what_changes": "its site, its partner and the charge", "about": "These values are gathered from the members' own records, and the series may have further members that aren't given here. A pair of members is compared in the methods that have both. The methods disagree on it if two put it in opposite orders, each by more than any stated margin, and it's otherwise too close to tell if one is within that margin. Signs are counted likewise. A percentage is null where the mean size is within the margin. Agreement between methods doesn't show that they're right.", "quantities": [{"quantity": "its W 4f shift, against the line of W_i(0) in the same crystal, in eV", "methods_and_checks": ["Each is a ΔSCF shift in VASP, with a whole core hole, on r²SCAN's structure in a cell of 160 sites, and is positive for a higher binding energy. A small v is a vacancy. This method missed its lab check: r²SCAN's shifts of hosts' atoms were a mean 56% off those measured for the same bonds at surfaces, at interfaces and in films, mostly too large at charged defects and too small at neutral ones, and its shifts of guests were 89% off. That of Si–H in silicon had the wrong sign, and no metal's line was checked."], "members": [{"member": "W_Si(+2)", "note": "The W has 4 C at 1.96 Å. The site of Si that holds W is of kind 1 of 2, which has 4 C at 1.88 to 1.89 Å in the perfect crystal.", "r²SCAN": 4.26, "HSE06": 4.74, "PBEsol": 3.7}, {"member": "W_i(+2)", "note": "The W has 6 C at 2.09 to 2.42 Å and 6 Si at 2.24 to 2.66 Å.", "r²SCAN": 2.24, "HSE06": 2.39, "PBEsol": 1.97}, {"member": "W_i(+4)", "note": "The W has 6 C at 1.87 to 2.67 Å and 5 Si at 2.26 to 2.49 Å.", "r²SCAN": 4.17, "HSE06": 4.5, "PBEsol": 3.76}], "agreement": {"margin": 0.1, "all methods": {"on_each_member's_sign": {"agree": 3, "disagree": 0}, "on_each_pair's_order": {"agree": 2, "disagree": 0, "too_close_to_tell": 1}}, "HSE06 against r²SCAN": {"on_each_member's_sign": {"agree": 3, "disagree": 0}, "on_each_pair's_order": {"agree": 2, "disagree": 0, "too_close_to_tell": 1}, "mean_difference": 0.32, "mean_absolute_difference_as_percent_of_the_mean_size": 9.0, "mean_absolute_difference_in_changes_between_members_as_percent_of_their_mean_size": 16.3}, "PBEsol against r²SCAN": {"on_each_member's_sign": {"agree": 3, "disagree": 0}, "on_each_pair's_order": {"agree": 2, "disagree": 0, "too_close_to_tell": 1}, "mean_difference": -0.413, "mean_absolute_difference_as_percent_of_the_mean_size": 11.6, "mean_absolute_difference_in_changes_between_members_as_percent_of_their_mean_size": 14.4}}}]}